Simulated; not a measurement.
{"formula": "Sr6AlIr2O12", "space_group": "C2/m", "property": "plasma frequency and Fermi velocity", "method": {"name": "r²SCAN", "program": "The DFT code and BoltzTraP2 26.3.1", "known_error": "In our tests on 28 metals, its plasma frequencies missed the measured ones by 13% in the median and were mostly too high, most of all in the magnets Fe and FeSn, at 1.7 and 2.6 times the measured."}, "notes": ["BoltzTraP2 interpolated the bands from 4734 irreducible k-points. The sums over the Fermi surface are at 300 K, without spin–orbit coupling. The plasma frequency is Drude's, unscreened. All electrons are taken to have one mean free path λ, which isn't calculated. Correlations that make electrons heavier are left out.", "These are the figures of the magnetic order that is given, and can change much with that order.", "The remaining notes are on the crystal's structure and ground state.", "Without a U, r²SCAN can turn an insulating oxide or halide with moments into a metal.", "The magnetic orders were compared without spin–orbit coupling, which is strong on Ir, and can change which is lowest.", "r²SCAN can give a metal moments that are too large, or that the real one lacks, and can choose the wrong order."], "caution": "Some of these results are doubtful; see the notes after them.", "values": {"plasma_frequency_eV": 0.43, "rms_fermi_velocity_1e5_m_per_s": 1.62, "resistivity_times_mean_free_path_1e-16_ohm_m2": 557, "lowest_plasma_frequency_eV": 0.05, "highest_plasma_frequency_eV": 0.61, "resistivity_times_mean_free_path_along_best_axis_1e-16_ohm_m2": 296, "resistivity_times_mean_free_path_along_worst_axis_1e-16_ohm_m2": null, "spin_polarisation_of_current_percent": -100}, "structure": {"cell": {"a": 16.41, "b": 5.459, "c": 6.862, "beta": 113.42}, "sites": [["Sr", "4i", 0.1132, 0, 0.7031], ["Sr", "4i", 0.2107, 0, 0.2906], ["Sr", "4i", 0.4521, 0, 0.7124], ["Al", "2a", 0, 0, 0], ["Ir", "4i", 0.3342, 0, 1.0003], ["O", "4e", 0.25, 0.25, 0], ["O", "4i", 0.0512, 0, 0.309], ["O", "4i", 0.2813, 0, 0.6766], ["O", "4i", 0.3892, 0, 0.3226], ["O", "8j", 0.082, 0.2469, -0.0001]], "relaxed_in": "r²SCAN", "starting_structure": "a guess, made by putting other elements into another crystal's structure, and relaxing or resizing it with learned potentials"}, "ground_state": {"method": "r²SCAN", "program": "dft", "energy_above_hull_meV_per_atom": 0, "magnetic_order": "ferromagnetic", "kind_of_order_is_decided_in_this_method": false}, "notes_on_the_results": {"notes": ["The plasma frequency is 0.61 eV along b, 0.42 along a and 0.05 normal to the ab plane, with a root mean square of 0.43.", "The resistivity times λ is 296 × 10⁻¹⁶ Ω m² along b, 529 along a and 9200 normal to the ab plane, with a harmonic mean of 557. A product of over 999 isn't given as a value, since it is only rough, and the k-mesh's noise can make it far too low.", "The mean plasma frequency is 0.00 eV for the majority spin and 0.43 eV for the minority spin, which add in squares. In these sums the two spins have 0.00 and 0.04 states per eV and atom. With one relaxation time, the current's spin polarisation is 100%, in favour of the minority spin.", "A plasma frequency under 0.2 eV may be mostly the k-mesh's noise.", "In this method it has few carriers, whose number rests on a slight overlap of the bands, so these figures are only rough.", "The remaining notes are on the crystal's structure and ground state.", "The magnetic order is undecided, since the lowest states are too close to rank with confidence.", "Spin–orbit coupling takes the ground state's density of states at the Fermi level from 0.06 to 0.16 per eV per atom."]}, "run_times": {"this_property": ["r²SCAN single point with band energies, 18 runs (21 atoms, 360 k-points, spin-polarised): from 42 s (bands at 70 k-points) to 2.2 min (bands at 522 k-points) on 16 vCPUs, summing to 24 min.", "BoltzTraP2, band interpolation and Boltzmann transport, 4 runs (21 atoms, 7 bands): from 3 s (70 irreducible k-points) to 9 s (1,566 irreducible k-points) on 4 vCPUs (Intel Xeon), summing to 18 s.", "BoltzTraP2, band interpolation and Boltzmann transport (21 atoms, 7 bands, 4,734 irreducible k-points): 40 s on 32 vCPUs (AMD EPYC).", "Together these used 6.7 vCPU-hours."]}}